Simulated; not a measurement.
{"property": "nucleation of a metal on a surface: a small cluster", "metal": "Co", "atoms": 3, "substrate": "Si(100)-(2×1), with one NH₂ and one H on each dimer, and every NH₂ on the same side of the row", "series": ["Co clusters on Si(100)-(2×1), with one NH₂ and one H on each dimer, and every NH₂ on the same side of the row, by the number of atoms", "Clusters of 3 atoms on Si(100)-(2×1), with one NH₂ and one H on each dimer, and every NH₂ on the same side of the row, by the metal", "Clusters of 3 Co atoms, by the substrate"], "slab": "The slab was cut from the bulk crystal, with 7 atomic layers and an H-capped back. The lowest 2 layers and their H are held. The top's arrangement is the lowest in DFT of several that annealing with the learned potential PET-MAD-S proposed. Its cell has 88 atoms.", "method": "Plane-wave PAW DFT, with a dipole correction, a 2×2 k-mesh shifted off Γ and 0.03 eV of Gaussian smearing, from which the energies are extrapolated to none. r²SCAN+rVV10 (cutoff 510 eV) chose the structures. PBEsol (510 eV) and rev-vdW-DF2 (510 eV) relaxed those again wherever they give a value, with no wider search. All are on r²SCAN+rVV10's lattice. In the DFT code each final energy had a search for lower electronic states with collinear spins, which doesn't try every magnetic order. There is no spin–orbit, zero-point or thermal term, and no vibrations were calculated. The free atom is in each method's lowest state, which needn't be the real atom's.", "search": "The learned potentials PET-MAD-S v1.6.0 and PET-OMat-S v1.0.0 (with D3) and a third one relaxed 530 random, grown and altered starts, and any that split or came within 4.3 Å of its periodic image was dropped. r²SCAN+rVV10 at 450 eV on a 1×1 k-mesh shifted off Γ began to relax 9 of their low structures, and went on with 3, of which 1 had the full settings. A potential also chose some of the relaxations' steps, but every structure here ends on DFT's own forces (at most 0.06 eV/Å, or 0.08 in the other relaxed methods).", "definitions": "On the learned potentials most of this metal's clusters break bonds of this surface, so flat and heaped ones aren't compared. The energies are of the lowest structure that was met by relaxing clusters onto the surface, and include any reaction, so the binding against free atoms is only a lower bound. A positive binding is a gain.", "known_errors": "This method missed our own marks against measurements. In r²SCAN+rVV10, dimers' binding on metals had a median error of 47% (0.09 eV; always guessing the measured median gives 34%), too strong in 6 of 14, with the right sign in 10 of 11 changes over 0.1 eV. Lone atoms' binding, nearly all on metals, had a median error of 26% (0.53 eV; always guessing the measured median gives 15%), too strong in 21 of 26, with the right sign in 48 of 62 changes over 0.1 eV. Whether the flat cluster of six is the lower gave the observed wetting in 50 of 59 pairs, and wrongly said 'wets' in 9 and 'does not wet' in 0, while guessing that metals alone are wetted gets 50. No nitride, silica or passivated face was among these. A search of twice the effort from another seed, on 5 random pairs of this sort, ended over 0.1 eV lower for 3 of 10 structures and as much higher for 1 (by at most 0.6 eV, or 4% of that one's binding against free atoms).", "doubts": ["Some of these results are doubtful; see the notes after them."], "energies_eV": {"energy per atom over the bulk metal": {"r²SCAN+rVV10": 1.1, "PBEsol": 0.63, "rev-vdW-DF2": 0.91}, "binding per atom, against free atoms": {"r²SCAN+rVV10": 3.8, "PBEsol": 5.19, "rev-vdW-DF2": 4.26}}, "structures_in_r²SCAN+rVV10": {"surface_cell_ang": [[10.87, 0.0], [0.0, 10.87]], "lowest": {"shape": "planar", "raised_atoms": 1, "distances_between_neighbours_ang": [2.67, 2.82], "each_atom's_nearest_in_the_slab_ang": ["N 2.08, N 2.08, Si 2.24, Si 2.27", "Si 2.20, Si 2.24, Si 2.24, Si 2.27, Si 2.28, Si 2.36", "Si 2.32, Si 2.36, Si 2.37, Si 2.39, Si 2.40, Si 2.49"], "heights_over_the_clean_slab's_highest_atom_but_H_ang": [-1.1, -2.13, -3.27], "largest_move_of_a_slab_atom_but_H_ang": 0.5, "bader_charge_e": -0.61, "atoms'_Hirshfeld_moments_muB": [1.5, 0.1, 1.2], "moment_of_the_cell_muB": 3.0, "highest_filled_and_lowest_empty_level_on_the_mesh_from_the_vacuum_eV": [-3.13, -2.63], "binding_within_the_cluster_lifted_off_and_frozen_eV": 2.85, "binding_of_that_frozen_cluster_to_the_slab_eV": 8.54, "distance_to_its_periodic_image_ang": 7.6, "atoms_from_its_middle_ang": ["Co -0.86 0.10 1.07", "Co 0.80 -1.73 0.03", "Co 0.07 1.63 -1.10"], "nearest_slab_atoms_ang": ["N 0.69 0.94 2.17", "N -1.90 -1.36 2.13", "Si 2.30 -3.21 -0.59", "Si -0.75 -0.55 -1.07", "Si 0.93 -1.80 -2.20", "Si -1.34 -2.20 0.62", "Si 1.32 0.44 0.55", "Si 0.43 -3.97 0.65", "Si 2.30 2.26 -0.69", "Si -2.02 1.12 -2.11", "Si 3.09 -1.31 0.58", "Si 0.85 3.75 -1.92", "Si -0.50 2.39 -3.41", "H -1.46 -1.67 2.99", "H 1.02 0.43 2.97", "H 0.73 1.94 2.37", "H -2.90 -1.34 2.28", "H 3.56 -1.55 1.98", "H 0.76 -4.48 2.03"]}}, "lone_adatom": {"in_r²SCAN+rVV10": {"each_atom's_nearest_in_the_slab_ang": ["Si 2.11, Si 2.21, Si 2.27, Si 2.28, Si 2.28, Si 2.39"], "heights_over_the_clean_slab's_highest_atom_but_H_ang": [-2.1], "largest_move_of_a_slab_atom_but_H_ang": 0.41, "bader_charge_e": -0.72, "atoms'_Hirshfeld_moments_muB": [0.5], "moment_of_the_cell_muB": 1.0, "highest_filled_and_lowest_empty_level_on_the_mesh_from_the_vacuum_eV": [-4.04, -3.49]}}, "free_atom's_unpaired_electrons": {"r²SCAN+rVV10": 3.0, "PBEsol": 3.0, "rev-vdW-DF2": 3.0, "HSE06+D3(BJ)": 3.0}, "bulk_metal_cohesive_energy_eV": {"r²SCAN+rVV10": 4.89, "PBEsol": 5.82, "rev-vdW-DF2": 5.17}, "fcc_Co_over_the_hcp_that_is_the_reference_eV": {"r²SCAN+rVV10": -0.04, "PBEsol": 0.02, "rev-vdW-DF2": 0.02}, "clean_slab_in_r²SCAN+rVV10": {"band_edges_from_the_vacuum_on_a_2x2_mesh_through_Gamma_eV": [-4.46, -3.2]}, "other_runs": "Those of the lone adatom, the clean slab and the other references are in this pair's record of two atoms, and each smaller cluster's in its own.", "notes_on_the_results": {"doubts": ["The lone adatom lies 2.1 Å below the slab's highest atom but H, and so in the surface or a hollow of it.", "An atom of the lowest cluster of 2 lies 2.1 Å below the slab's highest atom but H, and so in the surface or a hollow of it.", "Under the lowest cluster, a slab atom over 4.5 Å away moved by 1.1 Å, so its energy may include a change of the surface itself.", "An atom of the lowest cluster lies 3.3 Å below the slab's highest atom but H, and so in the surface or a hollow of it.", "Where a surface reacts, a wider search often finds a lower lone adatom, and this one has had none. So no binding of a lone adatom, or against one, is given.", "On the learned potentials, bonds of the slab parted under 100% of the clusters of four that were let down on it. Such structures are many, so a lower one may well have been missed, for the lone adatom too.", "The program questioned the state or energy of the lowest cluster of 2 in HSE06+D3(BJ) (dispersion_reference_change)."]}, "run_times": ["relaxations with a learned potential, and not DFT, 2 runs (91 atoms): 11 to 14 s each on one shared H100.", "search for a cluster's structures on the learned potential PET-MAD-S v1.6.0 (91 atoms): 1,742 s on 8 vCPUs (AMD EPYC).", "search for a cluster's structures on the learned potential PET-OMat-S v1.0.0 (91 atoms): 1,204 s on 8 vCPUs (AMD EPYC).", "r²SCAN+rVV10 points of a first look at a cluster, in the DFT code, 2 runs (91 atoms): 139 to 162 s each on 8 vCPUs (AMD EPYC 9755).", "r²SCAN+rVV10 points of a first look at a cluster (first steps chosen on PET-MAD-S v1.6.0, corrected to them), in the DFT code, 4 runs (91 atoms): 127 to 218 s each on 8 vCPUs (AMD EPYC 9755, Intel Xeon).", "r²SCAN+rVV10 points of a first look at a cluster (first steps chosen on PET-OMat-S v1.0.0, corrected to them), in the DFT code, 3 runs (91 atoms): 138 to 237 s each on 8 vCPUs (AMD EPYC 9755, Intel Xeon).", "r²SCAN+rVV10 points that relax a cluster (first steps chosen on PET-OMat-S v1.0.0, corrected to them), in the DFT code, 3 runs (91 atoms): 212 to 409 s each on 8 vCPUs (AMD EPYC 9755).", "r²SCAN+rVV10 points that relax a cluster, with the search for lower states (first steps chosen on PET-OMat-S v1.0.0, corrected to them), in the DFT code (91 atoms): 359 s on 16 vCPUs (AMD EPYC).", "PBEsol points that relax a cluster, with the search for lower states (first steps chosen on PET-OMat-S v1.0.0, corrected to them), in the DFT code (91 atoms): 280 s on 16 vCPUs (AMD EPYC 9755).", "rev-vdW-DF2 points that relax a cluster, with the search for lower states (first steps chosen on PET-OMat-S v1.0.0, corrected to them), in the DFT code (91 atoms): 184 s on 16 vCPUs (AMD EPYC).", "r²SCAN+rVV10 single points of a cluster lifted off its slab, with the search for lower states, in the DFT code (3 atoms): 820 s on 8 vCPUs (Intel Xeon)."]}